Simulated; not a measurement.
{"subject": "a clean grain boundary", "material": "MoP (WC type)", "boundary": "(30-34) twin boundary", "method": "Plane-wave PAW DFT in our DFT code, at 0 K, without vibrations or spin–orbit coupling. The cell is a periodic bicrystal of 76 atoms, with two equivalent boundaries about 12 Å apart. r²SCAN relaxed its atoms (to 0.01 eV/Å, from a shaken start in place of the program's test for saddles) and its third vector, with the other two held at r²SCAN's bulk lattice. The boundary's energy is the bicrystal's excess over the perfect crystal, on the same k-points in the plane. The work of separation is the energy to part one boundary into two faces in the same repeat, so it has no plastic work and no larger reconstruction. The faces are as the cut leaves them, and may keep part of the boundary. r²SCAN relaxed the faces on a coarser mesh, and their energy is on the bicrystal's. The values in PBEsol and RPBE are single points on r²SCAN's structures, scaled evenly to each method's own bulk volume. The bicrystal's mesh has 78 k-points, a Gaussian smearing of 0.15 eV is extrapolated to none, and the smooth cutoff's middle is 450 eV in r²SCAN, 450 eV in PBEsol and 450 eV in RPBE. The search for lower electronic states was on for these energies.", "search": "Potentials only proposed the structures. 683 trials, many with annealing, varied the grains' slide and the boundary's number of atoms, in repeats of up to 2 coincidence cells, at the crystal's own composition. Most ran on the learned potential NEP89, and the learned potential PET-MAD ranked the best. The first two searches, which were independent, ended on the same energy. r²SCAN relaxed 4 candidates, and this is the lowest that ended soundly, or the simplest within 0.003 J/m² plus 0.7% of it. The cut is the weakest that the potential found among 68 flat and wavy ones, with the two weakest compared in r²SCAN.", "lab_check": "Our energies of conducting compounds' boundaries have no lab check, as we found no usable measurement.", "our_tests": "These are of samples from all our crystals. Of 62 boundaries searched again, about three times as long and from other seeds, 4 fell by 3 to 5% in energy and no other by over 1%. In 30, grains 1.7 times as thick changed the energy by 1.3% on average (at most 6.5%), and the excess volume by 0.03 Å (10% of its mean). Relaxing 13 again, with no symmetry and the program's own tolerances and test for saddles, left 12 within 0.5%, while one grain of the other transformed. On six, VASP's r²SCAN was within 3% of our DFT code's in the work of separation, and in the energy within 4%, or 0.003 J/m² for a twin of 0.02.", "doubts": ["Its work of separation is an upper bound, as a larger repeat or a further search may find a weaker cut."], "geometry": {"relation": "The upper grain is the lower one turned by 180° about the boundary's normal.", "disorientation_deg": 98, "lower_grain's_directions": {"x": "[1-210]", "y": "[20-2-3]"}, "r²SCAN_lattice_constants_A": [3.235, 3.235, 3.181], "in_series": ["twins by 180° on planes through [1-210], at 81° (twice the plane's angle to (0001))", "twins by 180° about the boundary's normal"]}, "boundary_energy_J_m2": {"r²SCAN": 1.488, "PBEsol": 1.448, "RPBE": 1.314}, "work_of_separation_J_m2": {"r²SCAN": 3.16, "PBEsol": 3.58, "RPBE": 2.63}, "agreement": "The methods agree on the sign of the boundary's energy, and span 12% of r²SCAN's value. The methods agree on the sign of the work of separation, and span 30% of r²SCAN's value.", "r²SCAN_plain_faces": {"about": "r²SCAN relaxed the perfect crystal's slab, 14 Å thick or more and in its smallest repeat, at the flat cut on this plane that the potential found weakest. Where the grains' planes differ, it's the mean of their two slabs. The work to those faces is the work of that cleaving less the boundary's energy.", "work_of_cleaving_the_perfect_crystal_J_m2": 4.67, "work_of_separation_to_those_faces_J_m2": 3.18}, "r²SCAN_form": {"about": "A bond joins unlike atoms within 3.07 Å, so any between like atoms go uncounted. An atom is disturbed if its nearest shells, of twelve or more atoms, lie, as a root mean square, over a tenth of the shortest bond from their places in either grain. A hole's radius is the distance from its middle to the nearest nucleus. Counts are for one boundary.", "excess_volume_A3_per_A2": 0.18, "repeat_in_coincidence_cells": 1, "repeat's_area_A2": 47.6, "the_boundary's_plane_is": "no mirror or glide plane", "disturbed_atoms_per_nm2": 33.6, "net_bonds_missing_per_nm2": 8.4, "bonds_cut_in_separation_per_nm2": 16.8, "shortest_distances_A": {"bicrystal": {"Mo–Mo": 2.83, "Mo–P": 2.37, "P–P": 2.33}, "bulk": {"Mo–Mo": 3.18, "Mo–P": 2.45, "P–P": 3.18}}, "roomiest_hole's_radius_A": {"bicrystal": 2.14, "bulk": 2.03}}, "r²SCAN_sites": {"about": "The 12 most disturbed of the boundary's unlike sites, and then the bulk's.", "columns": ["element", "height_over_the_boundary_A", "in_each_repeat", "bonds", "shortest_bond_A", "mean_bond_A", "voronoi_volume_A3", "bader_charge_e"], "rows": [["P", -0.36, 1, 4, 2.42, 2.45, 16.3, -0.52], ["Mo", -0.39, 1, 5, 2.38, 2.43, 15.2, 0.7], ["Mo", -1.16, 1, 6, 2.4, 2.55, 16.2, 0.83], ["Mo", -1.04, 1, 6, 2.37, 2.48, 14.5, 0.75], ["P", 1.67, 1, 5, 2.44, 2.46, 15.0, -0.69], ["Mo", 0.73, 1, 5, 2.37, 2.41, 14.3, 0.69], ["P", -0.86, 1, 7, 2.41, 2.49, 13.7, -0.97], ["P", 0.69, 1, 6, 2.37, 2.41, 13.0, -0.8], ["Mo", 1.68, 1, 6, 2.44, 2.47, 15.1, 0.84], ["P", 0.8, 1, 6, 2.44, 2.55, 16.0, -0.89], ["P", -1.52, 1, 5, 2.4, 2.45, 14.7, -0.76], ["Mo", 2.28, 1, 5, 2.44, 2.47, 15.6, 0.75], ["Mo", "bulk", null, 6, 2.45, 2.45, 14.4, 0.81], ["P", "bulk", null, 6, 2.45, 2.45, 14.4, -0.81]]}, "r²SCAN_other_forms": [{"repeat_in_coincidence_cells": 1, "boundary_energy_J_m2": 1.512, "excess_volume_A3_per_A2": 0.25}, {"repeat_in_coincidence_cells": 1, "boundary_energy_J_m2": 1.63, "excess_volume_A3_per_A2": 0.17}], "r²SCAN_structure": {"about": "The relaxed bicrystal, in Cartesian Å. One boundary lies at z = 11.69, and the other at about 0.", "cell": [[3.235, 0.0, 0.0], [0.0, 14.72, 0.0], [0.0, 0.0, 23.38]], "atoms": ["P 0.00 4.68 0.69", "Mo 0.00 7.05 0.73", "P 1.62 0.49 0.80", "Mo 1.62 2.92 1.05", "P 0.00 11.01 1.67", "Mo 0.00 13.51 1.68", "Mo 1.62 9.28 2.28", "P 1.62 6.80 2.48", "P 0.00 2.59 2.86", "Mo 0.00 5.05 3.04", "Mo 1.62 0.83 3.43", "P 1.62 13.14 3.47", "Mo 0.00 11.40 4.11", "P 0.00 8.97 4.14", "P 1.62 4.71 4.80", "Mo 1.62 7.23 4.81", "P 0.00 0.52 5.29", "Mo 0.00 2.95 5.34", "Mo 1.62 13.54 5.93", "P 1.62 11.11 5.93", "Mo 0.00 9.36 6.55", "P 0.00 6.88 6.61", "P 1.62 2.64 7.14", "Mo 1.62 5.11 7.18", "Mo 0.00 0.90 7.77", "P 0.00 13.23 7.81", "P 1.62 9.02 8.33", "Mo 1.62 11.50 8.33", "P 0.00 4.80 8.94", "Mo 0.00 7.26 8.99", "Mo 1.62 3.03 9.59", "P 1.62 0.62 9.63", "P 0.00 11.33 10.17", "Mo 0.00 13.70 10.53", "Mo 1.62 9.51 10.65", "P 1.62 6.79 10.83", "Mo 0.00 5.07 11.30", "P 0.00 2.58 11.33", "P 0.00 10.04 12.38", "Mo 0.00 7.67 12.42", "P 1.62 14.23 12.49", "Mo 1.62 11.80 12.74", "P 0.00 3.71 13.36", "Mo 0.00 1.21 13.37", "Mo 1.62 5.44 13.97", "P 1.62 7.92 14.17", "P 0.00 12.13 14.55", "Mo 0.00 9.67 14.73", "Mo 1.62 13.89 15.12", "P 1.62 1.58 15.16", "Mo 0.00 3.32 15.80", "P 0.00 5.75 15.83", "P 1.62 10.01 16.49", "Mo 1.62 7.49 16.50", "P 0.00 14.20 16.98", "Mo 0.00 11.77 17.03", "Mo 1.62 1.19 17.62", "P 1.62 3.61 17.62", "Mo 0.00 5.36 18.24", "P 0.00 7.84 18.30", "P 1.62 12.08 18.83", "Mo 1.62 9.61 18.87", "Mo 0.00 13.82 19.46", "P 0.00 1.49 19.50", "P 1.62 5.70 20.02", "Mo 1.62 3.22 20.02", "P 0.00 9.92 20.63", "Mo 0.00 7.46 20.68", "Mo 1.62 11.69 21.28", "P 1.62 14.11 21.32", "P 0.00 3.39 21.86", "Mo 0.00 1.02 22.22", "Mo 1.62 5.21 22.34", "P 1.62 7.93 22.52", "Mo 0.00 9.65 22.99", "P 0.00 12.14 23.02"]}, "notes_on_the_results": {"doubts": ["In r²SCAN and RPBE the cleaved cell is spin-polarised."]}, "run_times": ["search for the boundary's low forms, on the learned potential NEP89 (in LAMMPS) and the learned potential PET-MAD, 2 runs: 305 to 374 s each on 16 vCPUs (Intel Xeon).", "r²SCAN relaxation of the bulk, in our DFT code (2 atoms): 25 s on 16 vCPUs (AMD EPYC).", "r²SCAN relaxation of one form of the boundary, with single points of it and of the perfect crystal, in our DFT code, 3 runs (76 to 80 atoms): 287 to 730 s each on 16 vCPUs (AMD EPYC, Intel Xeon).", "r²SCAN relaxation of one form of the boundary, with single points of it and of the perfect crystal, in our DFT code (164 atoms): 326 s on 32 vCPUs (AMD EPYC).", "r²SCAN single points of the bicrystal and the perfect crystal, in our DFT code (76 atoms): 1,068 s on 16 vCPUs (Intel Xeon).", "search for the weakest cut, on the learned potential PET-MAD (76 atoms): 51 s on 16 vCPUs (AMD EPYC).", "r²SCAN relaxation and single point of the cleaved cell, in our DFT code, 2 runs (76 atoms): 4,060 to 6,954 s each on 16 vCPUs (Intel Xeon).", "PBEsol relaxation of the bulk, in our DFT code (2 atoms): 21 s on 16 vCPUs (AMD EPYC).", "PBEsol single points of the bicrystal and the perfect crystal, in our DFT code (76 atoms): 24 s on one H100.", "PBEsol single point of the cleaved cell, in our DFT code (76 atoms): 20 s on one H100.", "RPBE relaxation of the bulk, in our DFT code (2 atoms): 25 s on 16 vCPUs (AMD EPYC).", "RPBE single points of the bicrystal and the perfect crystal, in our DFT code (76 atoms): 27 s on one H100.", "RPBE single point of the cleaved cell, in our DFT code (76 atoms): 32 s on one H100.", "r²SCAN single points of the bicrystal and the perfect crystal, in our DFT code, 2 runs (80 atoms): 30 to 42 s each on one H100.", "search for the perfect crystal's weakest flat cut, on the learned potential PET-MAD (48 atoms): 28 s on 8 vCPUs (AMD EPYC).", "r²SCAN relaxation and single point of the cleaved cell, in our DFT code (48 atoms): 121 s on one H100."]}